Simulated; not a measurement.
{"formula": "RaCr5Se8", "space_group": "C2/m", "property": "Bader charges", "method": {"name": "r²SCAN, with Bader's analysis of the density", "program": "our DFT code", "known_error": "In our tests on over 100 crystals, our DFT code's and VASP's mean charges of an element differed by 0.01 e in the median, and by about 0.3 e at most, in perchlorates, where our DFT code's match a calculation with all the electrons."}, "notes": ["Sites are numbered by element in the order of the structure's list, and are given only where an element's atoms differ by 0.05 e or more.", "A Bader charge is not an oxidation state: in a salt it's usually smaller, and in an alloy it also counts how the atoms share the space.", "Our own script averages the atoms' charges, and gives any maximum of the density on a bond between two like atoms of a non-metal or metalloid to those atoms.", "Electrons between the atoms, as in an electride, count as an atom's unless the density has a maximum there.", "The values leave out spin–orbit coupling.", "The remaining notes are on the crystal's structure and ground state.", "Nearly all the compounds of Ra from which the hull is built are copies of like elements' compounds, so a missing competing phase is likelier than usual.", "Without a U, r²SCAN can turn an insulating sulfide or selenide with moments into a metal, as r²SCAN did GaV₄S₈ in our tests, though most such metals had no gap in HSE06 either.", "r²SCAN can give a metal moments that are too large, or that the real one lacks, and can choose the wrong order.", "r²SCAN's large moments on Cr made several metals' volumes over 5% too large in our tests."], "values": {"mean_charges_e": {"Ra": 1.51, "Cr": 1.23, "Se": -0.96}, "charges_of_unlike_sites_e": {"Se1": -0.94, "Se2": -0.94, "Se3": -0.95, "Se4": -1.01}, "mean_basin_volumes_Å3": {"Ra": 31.0, "Cr": 10.9, "Se": 27.7}}, "structure": {"cell": {"a": 18.728, "b": 3.777, "c": 9, "beta": 104.88}, "sites": [["Ra", "2a", 0, 0, 0], ["Cr", "2d", 0, 0.5, 0.5], ["Cr", "4i", 0.1578, 0, 0.4745], ["Cr", "4i", 0.2037, 0, 0.8331], ["Se", "4i", 0.073, 0, 0.6566], ["Se", "4i", 0.264, 0, 0.3454], ["Se", "4i", 0.3326, 0, 0.0115], ["Se", "4i", 0.4158, 0, 0.6812]], "relaxed_in": "r²SCAN", "starting_structure": "a guess, made by putting other elements into another crystal's structure, with its cell estimated from like compounds, by learned potentials and a fit to DFT's volumes"}, "ground_state": {"method": "r²SCAN", "program": "our DFT code", "energy_above_hull_meV_per_atom": 3, "magnetic_order": "ferromagnetic"}, "run_times": {"this_property": ["Our DFT code, r²SCAN single point with Bader charges (14 atoms, 360 k-points, spin-polarised): 2.2 min on 16 vCPUs (Intel Xeon)."]}}